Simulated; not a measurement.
{"property": "how strain changes a point defect's energies", "host": "silicon", "formula": "Si", "defect": "In on a site of Si paired with an interstitial Co", "symbol": "In_Si–Co_i", "method": "Plane-wave PAW DFT, in a supercell of 256 sites with one k-point away from Γ, Gaussian smearing of 0.01 eV and no symmetry, at 0 K and without vibrations, dispersion or spin–orbit coupling. Each charge starts from its own lowest site, structure and spin, which a search of many sites, rebonded shapes and random moves had found in r²SCAN and HSE06, without strain and with an older build. HSE06 relaxed the atoms to 0.005 eV/Å without strain, and to 0.01 at each strain of the series. DD-r²SCAN and r²SCAN each moved the atoms again, without strain. Each method has its own lattice and elastic constants, and its cutoff's middle is 390 eV in HSE06, 570 eV in DD-r²SCAN and 570 eV in r²SCAN. DD-r²SCAN is a dielectric-dependent global hybrid on r²SCAN, whose 8.5% of exact exchange is the inverse of r²SCAN's optical permittivity. G₀W₀ gives only the slope of the host's gap, on r²SCAN's orbitals and lattice and among 6×6×6 k-points, and warned that its gap or screening isn't converged. Each relaxed cell was searched for lower electronic states, with an open shell's net spin held. A strained one starts from the unstrained structure and magnetic order, so another form may come lower under strain. Dipoles come from the stress less the perfect supercell's, averaged over the defect's own symmetry.", "known_error": "Against measurements, and as a share of their mean size, HSE06 missed the volumes of 12 dopants in Si, Ge, GaAs and diamond by 20% on average, the pressure shifts of 16 levels in Si, Ge, GaAs and InP by 19%, and the traceless dipoles of 6 defects in Si and diamond by 26%, with every clear sign right. Most of those levels' shifts are largely the band's own. No other host was checked, and so no oxide or nitride.", "definitions": "Strain and stress are positive in tension. The conventional cell's a lies along x and its b in the plane of x and y, and tensors are listed as xx, yy, zz, yz, xz and xy. The elastic dipole is minus the formation energy's slope in the strain, with the atoms' chemical potentials fixed. The relaxation volume is that energy's slope in the pressure, where 1 Å³ is 6.24 meV/GPa. It's the crystal's change of volume at a fixed number of sites. An atom's listed neighbours are only its nearest, and may leave out bonds that are over about a tenth longer. Under biaxial strain the crystal is a film on the named plane with a free face, and under uniaxial stress a bar along the named direction with free sides, both by linear elasticity. Slopes are for the printed orientation under each equivalent plane or direction. The series takes at each sign the one that lowers the energy most, as if the defect could turn.", "notes": [], "host_crystal": {"space_group": "Fd-3m", "a_b_c_Å": {"HSE06": [5.439, 5.439, 5.439], "DD-r²SCAN": [5.438, 5.438, 5.438], "r²SCAN": [5.444, 5.444, 5.444]}, "volume_per_atom_Å3": {"HSE06": 20.11, "DD-r²SCAN": 20.1, "r²SCAN": 20.17}, "bulk_modulus_GPa": {"HSE06": 98, "DD-r²SCAN": 99, "r²SCAN": 97}, "elastic_constants_in_HSE06_GPa": {"C11": 169, "C12": 63, "C44": 81}, "band_gap_eV": {"HSE06": 1.14, "DD-r²SCAN": 1.13, "r²SCAN": 0.77}, "gap_under_pressure_meV_per_GPa": {"HSE06": -17.8, "DD-r²SCAN": -17.0, "r²SCAN": -17.7, "G₀W₀": -15.4}}, "states": [{"charge": 0, "net_spin_μB": 2, "structure_in_HSE06": {"point_group_within_0.04_Å": "3m", "in_words": "One In has 4 Si at 2.46 to 2.58 Å and 1 Co at 2.58 Å, and lies 0.20 Å from a site of Si, which in the perfect crystal has 4 neighbours at a mean 2.35 Å. One Co lies between the sites, with 3 Si at 2.45 Å, 1 In at 2.58 Å and 6 Si at 2.72 to 2.80 Å. The host's other largest moves are Si by 0.31 Å. The largest moments, in μB, are 1.77 on Co.", "nearest_atoms_Å": ["In -0.74 -0.74 0.74", "Co 0.74 0.74 -0.74", "Si 2.16 -0.67 -2.16", "Si -0.67 2.16 -2.16", "Si -2.17 -2.16 2.17", "Si 2.16 2.16 0.67", "Si 0.83 -2.05 -0.83", "Si -2.05 0.83 -0.83", "Si 0.83 0.83 2.05", "Si 3.47 0.73 -0.73", "Si 0.73 0.73 -3.47", "Si 0.73 3.47 -0.73"]}, "Bader_charges_and_volumes_in_HSE06": "In +0.26 e and 22.3 Å³; Co +0.28 e and 12.9 Å³", "elastic_dipole_eV": {"HSE06": [9.0, 9.0, 9.0, -1.2, -1.2, 1.2], "DD-r²SCAN": [8.5, 8.5, 8.5, -1.3, -1.3, 1.3], "r²SCAN": [7.8, 7.8, 7.8, -1.4, -1.4, 1.4]}, "relaxation_volume_Å3": {"HSE06": 14.7, "DD-r²SCAN": 13.7, "r²SCAN": 12.9}, "slopes_of_the_formation_energy": {"meV_per_%_of_biaxial_strain": {"(0 0 1), (0 1 0), (1 0 0)": {"HSE06": -113, "DD-r²SCAN": -107, "r²SCAN": -99}}, "meV_per_%_of_strain_under_uniaxial_stress": {"[1 1 0], [1 0 -1], [0 1 -1]": {"HSE06": -66, "DD-r²SCAN": -64, "r²SCAN": -61}, "[1 -1 0], [0 1 1], [1 0 1]": {"HSE06": -40, "DD-r²SCAN": -37, "r²SCAN": -32}}}}], "agreement_of_the_methods": "Each of the defect's volumes and slopes has 3 methods. Of the 4 that aren't close to zero, they agree on every sign, and their range is a median 12% of the largest size.", "series_in_HSE06": {"hydrostatic_pressure": {"volume_change_%": [-1.5, 0.0, 1.5], "pressure_GPa": [1.52, 0.0, -1.42], "band_gap_eV": [1.109, 1.136, 1.162], "charge_0": {"change_in_formation_energy_meV": [136, 0, -133], "mean_distance_from_In_to_its_4_nearest_Si_Å": [2.539, 2.549, 2.56], "mean_distance_from_Co_to_its_6_nearest_Si_Å": [2.577, 2.587, 2.598]}}, "biaxial_strain_on_(0 0 1)_unless_another_is_named": {"strain_%": [-2.0, -1.0, 0.0, 1.0, 2.0], "stress_GPa": [-3.92, -1.9, 0.0, 1.8, 3.49], "volume_change_per_unit_strain": 1.26, "band_gap_eV": [0.89, 1.015, 1.136, 0.965, 0.799], "charge_0": {"change_in_formation_energy_meV": [222, 112, 0, -114, -229], "mean_distance_from_In_to_its_4_nearest_Si_Å": [2.533, 2.541, 2.549, 2.559, 2.568], "mean_distance_from_Co_to_its_6_nearest_Si_Å": [2.569, 2.578, 2.587, 2.595, 2.605]}}, "uniaxial_stress_along_[1 1 0]_unless_another_is_named": {"strain_%": [-1.0, 0.0, 1.0], "stress_GPa": [-1.76, 0.0, 1.7], "volume_change_per_unit_strain": 0.59, "band_gap_eV": [1.027, 1.136, 1.048], "charge_0": {"direction": ["[1 -1 0]", null, "[1 1 0]"], "change_in_formation_energy_meV": [39, 0, -66], "mean_distance_from_In_to_its_4_nearest_Si_Å": [2.546, 2.549, 2.554], "mean_distance_from_Co_to_its_6_nearest_Si_Å": [2.585, 2.587, 2.594]}}}, "run_times": ["HSE06 relaxation and search for lower states of the perfect supercell, in the DFT code (256 atoms): 30 s on one H200.", "HSE06 relaxation and search for lower states, in the DFT code (257 atoms): 68 s on one H100.", "HSE06 relaxations and searches for lower states under strain of the perfect supercell, in the DFT code, 2 runs (256 atoms): 59 to 105 s each on one H100.", "HSE06 relaxations and searches for lower states under strain of the perfect supercell, in the DFT code, 2 runs (256 atoms): 61 to 65 s each on one H200.", "HSE06 relaxations and searches for lower states under strain, in the DFT code (257 atoms): 335 s on one H100.", "DD-r²SCAN relaxation and search for lower states of the perfect supercell, in the DFT code (256 atoms): 62 s on one H200.", "DD-r²SCAN relaxation and search for lower states, in the DFT code (257 atoms): 98 s on one H100.", "r²SCAN relaxation and search for lower states of the perfect supercell, in the DFT code (256 atoms): 229 s on 16 vCPUs (AMD EPYC).", "r²SCAN relaxation and search for lower states, in the DFT code (257 atoms): 381 s on 16 vCPUs (AMD EPYC)."]}